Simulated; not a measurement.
{"formula": "Fr2PBr5", "space_group": "I4mm", "property": "relaxed structure and formation energy", "method": {"name": "r²SCAN+rVV10", "program": "dft", "known_error": "On compounds with a large volume per atom in our tests, it missed measured formation enthalpies by 0.06 eV per atom and volumes by 1.7% on average."}, "notes": ["A learned potential took the relaxation's first steps, and DFT finished it. No distortion of lower symmetry was looked for, except any that an order of spins or orbitals brings, so the crystal may be unstable against one.", "The values with spin–orbit coupling rest on a further run, with no atom moved. All the others leave it out.", "The hull is built from a list of measured and predicted phases of these elements, in the same method. Most of those were relaxed by a learned potential and then loosely by DFT, which in a few left the potential's cell as it was.", "A label such as Br1 counts that element's sites, in the structure's order.", "Our list of phases has no other structure of this formula, so none was compared.", "Nearly all the compounds of Fr from which the hull is built are copies of like elements' compounds, so a missing competing phase is likelier than usual.", "Francium has no stable isotope, so this crystal is radioactive.", "The gap of a halide in r²SCAN+rVV10 is typically 25 to 35% too narrow, by our tests."], "values": {"formation_energy_eV_per_atom": -1.184, "energy_above_hull_meV_per_atom": 40, "band_gap_eV": 2.54, "gap_is_direct": false, "least_direct_gap_eV": 2.77, "density_g_per_cm3": 4.67, "volume_Å3_per_atom": 38.97, "magnetic_order": "none", "formation_energy_with_spin_orbit_eV_per_atom": -1.182, "band_gap_with_spin_orbit_eV": 2.52, "least_direct_gap_with_spin_orbit_eV": 2.74, "dimensions_of_bonding": 3, "is_polar": true, "nearest_neighbours_Å": {"P–Br": 2.27, "Fr–Br": 3.75}, "neighbours": {"Fr": "10 Br (8 at 3.75 and 2 at 3.97 Å)", "P": "5 Br (1 at 2.27 and 4 at 2.60 Å)", "Br1": "1 P at 2.27 Å and 4 Fr at 3.97 Å", "Br2": "1 P at 2.60 Å and 4 Fr at 3.75 Å"}, "lowest_mixture_of_other_formulas": [{"formula": "Fr3P2Br9", "space_group": "P-3m1", "share_of_atoms": 0.875, "formation_energy_eV_per_atom": -1.114, "structure_is_by_analogy": true}, {"formula": "FrBr", "space_group": "Pm-3m", "share_of_atoms": 0.125, "formation_energy_eV_per_atom": -1.992, "structure_is_by_analogy": true}], "energy_above_that_mixture_meV_per_atom": 40}, "structure": {"cell": {"a": 7.937, "c": 9.897}, "sites": [["Fr", "4b", 0, 0.5, 0], ["P", "2a", 0, 0, 0.2331], ["Br", "2a", 0, 0, 0.004], ["Br", "8c", 0.231, 0.231, 0.2498]], "relaxed_in": "r²SCAN+rVV10", "before_relaxation": {"source": "a guess, made by putting other elements into another crystal's structure, with its cell estimated from like compounds, by learned potentials and a fit to DFT's volumes", "space_group": "I4mm", "cell": {"a": 8.129, "c": 9.868}, "sites": [["Fr", "4b", 0, 0.5, 0], ["P", "2a", 0, 0, 0.2334], ["Br", "2a", 0, 0, 0.0018], ["Br", "8c", 0.2294, 0.2294, 0.2507]]}}, "notes_on_the_results": {"notes": ["The formation energy is relative to bcc Fr (a calculated form, as the solid has never been made), black P (measured enthalpies usually start from red P or else from white P, which lies higher) and solid Br₂.", "The relaxed crystal is itself among the listed phases, one built by analogy with a form of Cs₂PBr₅.", "No moments survive from a start with parallel spins.", "The band gap is indirect, from the zone-boundary point k = (0.5, 0.5, 0.5) to the zone-boundary point k = (0.5, 0, 0.5). The least direct gap lies at the zone-boundary point k = (0.5, 0, 0.5). Here k is in the reciprocal axes of the conventional cell."]}, "run_times": {"relaxation_and_ground_state": ["The learned potential PET-MAD, first guess at the structure, which DFT may not use (8 atoms): 15 s on 4 vCPUs (AMD EPYC).", "r²SCAN+rVV10 single point, 2 runs (8 atoms, 3×3×3 k-mesh): 29 s and 1.7 min (spin-polarised) on 4 vCPUs (Intel Xeon).", "r²SCAN+rVV10 relaxation (8 atoms, 3×3×3 k-mesh, 9 steps): 3.2 min on 4 vCPUs (Intel Xeon).", "r²SCAN+rVV10 relaxation (8 atoms, 5×5×5 k-mesh, 2 steps): 28 s on 16 vCPUs (Intel Xeon).", "r²SCAN+rVV10 single point with band energies, 2 runs (8 atoms, 3×3×3 k-mesh): 42 s (bands at 28 k-points) and 56 s (bands at 39 k-points) on 4 vCPUs (Intel Xeon).", "r²SCAN+rVV10+SOC single point with band energies (8 atoms, 3×3×3 k-mesh, bands at 11 k-points): 29 s on 16 vCPUs (Intel Xeon).", "Together these used 44 vCPU-minutes."]}}